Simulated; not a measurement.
{"title": "Diffusion of F through WSi₂, as an interstitial", "series": ["F in silicides, between the sites", "Light impurities in WSi₂, between the sites"], "method": "Plane-wave PAW DFT in VASP 6.6.1, in a neutral periodic cell of the ideal crystal, of fixed size, with no spin–orbit coupling. The supercells have no spin, though PBEsol tested the guest's main structures for a moment. The learned potentials PET-MAD-S 1.6 and PET-OMAD-S 1.0 proposed structures and shaped the optimiser's steps, and give none of the values. r²SCAN relaxed them with quicker settings: a coarse 2×2×2 k-mesh, a smearing of 0.2 eV, a cutoff of 400 eV, and softer PAW datasets, some with fewer semicore shells. Those also gave the guest's force constants, by central differences with the host held still. Its final energies are single points at 500 eV, with the recommended or harder datasets, on a 4×4×4 mesh in the coarse mesh's density (Harris's energy), extrapolated from a smearing of 0.1 eV to none. For those each structure was given any symmetry that it had within 0.1 Å, and stretched to those datasets' lattice, which was relaxed at 800 eV. r²SCAN+rVV10, PBEsol and RPBE gave single points at those structures on the coarse mesh, stretched to each one's own lattice (for r²SCAN+rVV10 only to first order, by the pressure), and take r²SCAN's correction for the mesh and its force constants. Each relaxed its own gases and elements.", "search": "Between them the potentials found 14 forms and tried 110 paths. r²SCAN's runs on those that could matter numbered 16 for single points, 3 for relaxations and 7 for searches for saddles. Each new saddle that converged was followed down to its ends. Twenty random cases were searched again, harder and from another seed but with the same potentials. They gave no path that was over 0.02 eV (1%) lower. The guest may push out a host atom that stays near, but the crystal has no other defect. In a real film, grain boundaries are often much faster than the lattice.", "definitions": "A migration barrier is the highest saddle of the lowest path found on which the guest can travel without end in those directions, over its lowest form. Directions are on the conventional cell's three axes. The diffusivity is a lone interstitial's, from harmonic transition-state theory for each hop found, summed over the crystal's network of them. It counts only the guest's own vibrations, and leaves out the host's, tunnelling, recrossing, expansion, melting and changes of phase. The theory fails where a barrier is under a few kT, and an error of 0.1 eV is 0.75 decades at 400 °C. The activation energy and D₀ are those of the tangent to ln D against 1/kT. The permeability is the interstitials' steady flux times a film's thickness, with 1 bar of each named gas on one side and no guest on the other. It assumes a dilute solution, surfaces in equilibrium with the gases, and that no compound of the guest forms, so under a reactive gas it's only a coefficient, to be scaled down to the guest's real activity. A relaxation volume is the defect's swelling of the crystal at a fixed shape: the rise in the cell's pressure times its volume, over the bulk modulus for an even scaling of the perfect crystal. A free crystal's can differ much where the crystal is anisotropic or its atoms shift under pressure, and a small one even in sign. The strain energy is roughly what the even swelling would release, and hasn't been taken off.", "known_errors": "We found no sound measurement for this sort of guest and host, so these values are unchecked. In tests, a still finer mesh moved barriers by up to 0.04 eV (3%) in eight cases, harder datasets at 600 eV by up to 0.01 eV (1%) in six, and a self-consistent density by as much in five. The fine mesh's own correction can be 0.2 eV (about 10%), so the path that the coarse one chose may not be quite the lowest. The cell's size wasn't tested. Relaxation volumes come from the coarse mesh, and were up to 12% off for five interstitials, and probably about 20% for copper's vacancy, though one doubtful test gave 50%. A hop that seemed to lie well under the highest had only one single point, which can miss its top.", "doubts": ["Some of these results are doubtful; see the notes after them."], "host": {"name": "WSi₂", "structure": "tetragonal MoSi₂ type", "space_group": "I4/mmm (139)", "r²SCAN lattice constants, Å": [3.213, 3.213, 7.805], "r²SCAN bulk modulus, under a uniform stretch with no relaxation, GPa": 238, "supercell": "192 sites, about 15 Å or more from their images", "formation energy, eV per atom": {"r²SCAN": -0.3, "r²SCAN+rVV10": -0.33, "PBEsol": -0.45, "RPBE": -0.31}, "r²SCAN mean Bader charges, e": {"W": 0.08, "Si": -0.04}}, "traps": "In r²SCAN, the Si vacancy binds this guest by 4.25 eV. In r²SCAN, the W vacancy binds this guest by 4.58 eV. With vacancies in equilibrium, r²SCAN has at most about 10^-18 of the guests as interstitials at 400 °C. So a measured diffusivity would be that much lower, unless the guest moves faster with vacancies, which wasn't calculated. Such traps lower the effective diffusivity, but not the steady permeation by interstitials.", "values": {"migration barrier within the (0 0 1) plane, eV": {"static": {"r²SCAN": 0.43, "r²SCAN+rVV10": 0.4, "PBEsol": 0.27, "RPBE": 0.24}, "with zero-point energies": {"r²SCAN": 0.41, "r²SCAN+rVV10": 0.38, "PBEsol": 0.24, "RPBE": 0.22}}, "migration barrier in all three dimensions, eV": {"static": {"r²SCAN": 0.66, "r²SCAN+rVV10": 0.63, "PBEsol": 0.48, "RPBE": 0.44}, "with zero-point energies": {"r²SCAN": 0.65, "r²SCAN+rVV10": 0.62, "PBEsol": 0.46, "RPBE": 0.43}}, "agreement": "r²SCAN, r²SCAN+rVV10, PBEsol and RPBE put the lowest static barrier from 0.24 to 0.43 eV, a spread of 44% of r²SCAN's value. Only r²SCAN is at its own minimum and saddle, which may explain part of that.", "diffusivity in the fastest direction": {"direction, in r²SCAN at 400 °C": "within the (0 0 1) plane", "log₁₀ D, with D in m²/s": {"100 °C": {"r²SCAN": -12.3, "r²SCAN+rVV10": -11.9, "PBEsol": -10.3, "RPBE": -10.1}, "400 °C": {"r²SCAN": -9.8, "r²SCAN+rVV10": -9.7, "PBEsol": -8.8, "RPBE": -8.7}, "800 °C": {"r²SCAN": -8.7, "r²SCAN+rVV10": -8.6, "PBEsol": -8.1, "RPBE": -8.0}}, "activation energy at 400 °C, eV": {"r²SCAN": 0.41, "r²SCAN+rVV10": 0.38, "PBEsol": 0.25, "RPBE": 0.23}, "log₁₀ D₀ at 400 °C, with D₀ in m²/s": {"r²SCAN": -6.8, "r²SCAN+rVV10": -6.8, "PBEsol": -6.9, "RPBE": -6.9}}, "diffusivity in the slowest direction": {"direction, in r²SCAN at 400 °C": "along [0 0 1]", "log₁₀ D, with D in m²/s": {"100 °C": {"r²SCAN": -14.9, "r²SCAN+rVV10": -14.5, "PBEsol": -12.7, "RPBE": -12.4}, "400 °C": {"r²SCAN": -11.0, "r²SCAN+rVV10": -10.9, "PBEsol": -9.9, "RPBE": -9.8}, "800 °C": {"r²SCAN": -9.4, "r²SCAN+rVV10": -9.3, "PBEsol": -8.7, "RPBE": -8.7}}, "activation energy at 400 °C, eV": {"r²SCAN": 0.62, "r²SCAN+rVV10": 0.59, "PBEsol": 0.45, "RPBE": 0.42}, "log₁₀ D₀ at 400 °C, with D₀ in m²/s": {"r²SCAN": -6.4, "r²SCAN+rVV10": -6.4, "PBEsol": -6.6, "RPBE": -6.7}}, "log₁₀ of the permeability in the fastest direction, in atoms m⁻¹ s⁻¹": {"under F₂": {"100 °C": {"r²SCAN": -26.4, "r²SCAN+rVV10": -25.8, "PBEsol": -25.4, "RPBE": -28.8}, "400 °C": {"r²SCAN": -6.6, "r²SCAN+rVV10": -6.3, "PBEsol": -6.1, "RPBE": -8.0}, "800 °C": {"r²SCAN": 2.7, "r²SCAN+rVV10": 2.9, "PBEsol": 3.0, "RPBE": 1.8}}, "under HF and H₂": {"100 °C": {"r²SCAN": -63.8, "r²SCAN+rVV10": -63.2, "PBEsol": -62.5, "RPBE": -64.6}, "400 °C": {"r²SCAN": -27.5, "r²SCAN+rVV10": -27.1, "PBEsol": -26.8, "RPBE": -27.9}, "800 °C": {"r²SCAN": -10.6, "r²SCAN+rVV10": -10.3, "PBEsol": -10.1, "RPBE": -10.8}}}}, "the lowest form, in r²SCAN": {"form": "The guest lies 0.93 Å from the nearest site, which is one of Si.", "guest's nearest atoms' distances, Å": {"Si": [1.57], "W": [1.98]}, "guest's Bader charge, e": -0.97, "guest's Bader volume, Å³": 8.2, "quanta of the guest's vibrations, meV": [20, 20, 110], "relaxation volume, Å³": 16.6, "strain energy of the fixed cell, eV": 0.08, "atoms around the guest (x y z from it, Å)": "Si 0.00 0.00 1.57; W 0.00 0.00 -1.98; Si 1.73 -1.73 -0.41; Si 1.73 1.73 -0.41; Si -1.73 1.73 -0.41; Si -1.73 -1.73 -0.41; W 1.64 -1.64 2.28; W 1.64 1.64 2.28; W -1.64 -1.64 2.28; W -1.64 1.64 2.28; Si 3.18 0.00 0.94; Si -3.18 0.00 0.94; Si 0.00 3.18 0.94; Si 0.00 -3.18 0.94"}, "the highest saddle for travel within the (0 0 1) plane, in r²SCAN": {"on a hop in which": "the guest moves 1.17 Å", "form": "The guest lies 1.06 Å from the nearest site, which is one of Si.", "guest's nearest atoms' distances, Å": {"Si": [1.65, 1.92], "W": [2.14]}, "guest's Bader charge, e": -1.04, "guest's Bader volume, Å³": 7.9, "quanta of the guest's vibrations across the path, meV": [45, 64], "relaxation volume, Å³": 14.4, "strain energy of the fixed cell, eV": 0.06, "atoms around the guest (x y z from it, Å)": "Si 0.69 -1.50 0.05; Si -1.16 0.87 1.26; W -1.15 0.83 -1.60; Si 0.62 2.41 -0.19; Si 2.21 0.73 1.18; Si -2.64 -0.85 -0.19; W 0.66 -0.96 2.55; W 2.27 0.80 -1.49; Si 0.56 -0.81 -2.70; Si -1.09 -2.51 1.22; W -1.05 -2.52 -1.46; W 0.57 2.34 2.44"}, "the highest saddle for travel in all three dimensions, in r²SCAN": {"on a hop in which": "the guest moves 1.82 Å", "form": "The guest lies 1.52 Å from the nearest site, which is one of Si.", "guest's nearest atoms' distances, Å": {"Si": [1.91, 1.91], "W": [2.09, 2.09]}, "guest's Bader charge, e": -0.99, "guest's Bader volume, Å³": 7.9, "quanta of the guest's vibrations across the path, meV": [56, 64], "relaxation volume, Å³": 15.5, "strain energy of the fixed cell, eV": 0.07, "atoms around the guest (x y z from it, Å)": "Si 0.00 -1.25 -1.44; Si 0.00 -1.25 1.44; W 1.86 0.96 0.00; W -1.86 0.96 0.00; Si 0.00 2.42 -1.28; Si 0.00 2.42 1.28; W 1.65 -2.50 0.00; W -1.65 -2.50 0.00; Si 1.61 0.82 -2.58; Si 1.61 0.82 2.58; Si -1.61 0.82 2.58; Si -1.61 0.82 -2.58"}, "path": {"about": "These hops can be repeated without end, with any steps between forms that differ by under 0.35 Å, which are taken to have no barrier and aren't listed. Energies here are r²SCAN's with the quicker settings, which can be 0.1 eV or more off, over form A, which is the lowest. A form with no energy wasn't fully relaxed in DFT, and its shape may be a learned potential's.", "forms": {"A": {"energy, eV": 0.0, "form": "The guest lies 0.93 Å from the nearest site, which is one of Si.", "guest's nearest atoms' distances, Å": {"Si": [1.57], "W": [1.98]}}, "B": {"energy, eV": 0.08, "form": "The guest lies 1.04 Å from the nearest site, which is one of Si.", "guest's nearest atoms' distances, Å": {"Si": [1.69], "W": [2.14, 2.14]}}}, "hops": [{"from": "A", "to": "B", "in which": "the guest moves 1.89 Å", "top, eV": 0.37}, {"from": "B", "to": "A", "in which": "the guest moves 1.89 Å", "top, eV": 0.37}]}, "notes_on_the_results": {"doubts": ["Vacancies' energies converge slowly with the cell's size in MoSi₂ and WSi₂. "]}, "run_times": ["a perfect crystal, relaxed in r²SCAN in VASP, 4 runs (1 to 3 atoms): 74 to 657 s each on 32 vCPUs (AMD EPYC, Intel Xeon).", "a perfect crystal, relaxed in PBEsol in VASP, 3 runs (1 to 3 atoms): 35 to 256 s each on 32 vCPUs (AMD EPYC).", "a perfect crystal, relaxed in RPBE in VASP, 3 runs (1 to 3 atoms): 33 to 394 s each on 32 vCPUs (AMD EPYC, Intel Xeon).", "a perfect crystal, relaxed in r²SCAN+rVV10 in VASP, 3 runs (1 to 3 atoms): 73 to 430 s each on 32 vCPUs (AMD EPYC).", "a reference gas, relaxed in r²SCAN in VASP, with its vibrations, 3 runs (2 atoms): 197 to 355 s each on 16 vCPUs (AMD EPYC, Intel Xeon).", "a reference gas, relaxed in PBEsol in VASP, with its vibrations, 3 runs (2 atoms): 142 to 195 s each on 16 vCPUs (AMD EPYC, Intel Xeon).", "a reference gas, relaxed in RPBE in VASP, with its vibrations, 3 runs (2 atoms): 90 to 153 s each on 16 vCPUs (AMD EPYC).", "a reference gas, relaxed in r²SCAN+rVV10 in VASP, with its vibrations, 3 runs (2 atoms): 550 to 829 s each on 16 vCPUs (AMD EPYC).", "single points in r²SCAN and r²SCAN+rVV10 in VASP, with Bader charges by critic2, and r²SCAN's levels on the fine mesh, 8 runs (192 to 193 atoms): 6,194 to 11,574 s each on 32 vCPUs (AMD EPYC, Intel Xeon).", "a PBEsol single point in VASP, on the coarse mesh, 8 runs (192 to 193 atoms): 1,808 to 4,188 s each on 16 vCPUs (AMD EPYC, Intel Xeon).", "a RPBE single point in VASP, on the coarse mesh, 8 runs (192 to 193 atoms): 1,683 to 3,542 s each on 16 vCPUs (AMD EPYC, Intel Xeon).", "a search for forms and paths with the learned potential PET-MAD-S 1.6, which only proposes structures (193 atoms): 3,048 s on 8 vCPUs (AMD EPYC).", "a search for forms and paths with the learned potential PET-OMAD-S 1.0, which only proposes structures (193 atoms): 1,630 s on 8 vCPUs (Intel Xeon).", "the choice of the next runs, with any further paths from the learned potential PET-MAD-S 1.6, 9 runs: 2 to 1,289 s each on 4 vCPUs (AMD EPYC, Intel Xeon).", "a r²SCAN single point in VASP, to screen a proposed structure, 16 runs (193 atoms): 1,180 to 3,013 s each on 16 vCPUs (AMD EPYC, Intel Xeon).", "a r²SCAN relaxation in VASP, with the guest's force constants, 3 runs (193 atoms): 9,230 to 11,209 s each on 32 vCPUs (AMD EPYC, Intel Xeon).", "a r²SCAN search for a saddle in VASP, with the guest's force constants and a descent to its ends, 6 runs (193 atoms): 6,613 to 43,826 s each on 32 vCPUs (AMD EPYC, Intel Xeon).", "a r²SCAN search for a saddle in VASP, from an elastic band, with the guest's force constants and a descent to its ends (193 atoms): 16,345 s on 32 vCPUs (AMD EPYC).", "PBEsol single points in VASP, with and without spin, 2 runs (193 atoms): 5,705 to 6,072 s each on 16 vCPUs (AMD EPYC, Intel Xeon)."]}